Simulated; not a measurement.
{"material": "Pnma PbCl₂(001) on R-3m Bi₂Te₃(0001)", "family": "junctions of semiconductors and insulators", "design": {"substrate": "Bi2Te3", "film": "PbCl2", "fit": 1}, "method": "One abrupt interface between two stoichiometric slabs in vacuum, at 0 K, with the film strained to the substrate. Indices are on the axes of each space group's standard setting. Each crystal was relaxed beforehand in r²SCAN+rVV10 in VASP. The learned potential PET-MAD ranked its faces and endings, and with D3 chose the arrangement, and but for magnetic metals and some other magnets set the film's thinning and inner displacements and each slab's far face, which DFT holds as they are. r²SCAN+rVV10 in our DFT code (PAW, 480 eV, dipole correction) relaxed up to 6 Å on each side of the interface, and the same atoms of each slab alone, for up to three pairs of endings. The values are those of the pair with the highest work of separation less the cost of its two cuts, which is the potential's less what the bare slabs gain in DFT. Band edges are those of the unstrained bulk crystals in HSE06, plus any spin–orbit shift, lined up by the atoms' potentials in each slab's middle, and followed to the interface along any field there. The spin–orbit shifts of Bi₂Te₃ and PbCl₂ are HSE06's own, on that build. They're how far the whole zone's edges move, against the mean potential, when the coupling is turned on.", "check_against_measurements": {"summary": "The valence offsets were compared with published measurements on 103 pairs, whatever face was measured, and the conduction offsets on 40, many of them derived from measured gaps. They were 0.91 and 0.93 eV off (root mean square). Half of the valence offsets were within 0.38 eV, but 19 missed by over 1 eV, and the worst by 3.9 eV. Sorted afterwards, those with a face that is said to be made neutral by a partly filled plane, or with a warning of a field, did no better than predicting no change, and those with a gap of over 6 eV were about 1.2 eV off. The work and the dipole are unchecked. About a fifth of the library was added after this comparison: most of its magnets, ordered alloys and semimetals, every crystal of over 24 atoms, and those with Pr, Nd or a noble gas.", "properties": {"valence offset": {"bar": "missed, with a mean error in a change of 0.92 eV, against a bar of 0.35 and 1.76 for predicting no change", "least_change_taken_as_resolved": "0.95 eV"}, "conduction offset": {"bar": "missed, with a mean error in a change of 0.70 eV, against a bar of 0.35 and 1.42 for predicting no change", "least_change_taken_as_resolved": "0.95 eV"}}}, "known_limit": "Our DFT code often warns that a k-mesh, which is shifted off Γ, lacks the crystal's symmetry. For 107 bulk crystals with that warning, the HSE06 gaps were within 0.1 eV of VASP's. Its effect on the slabs is untested.", "warnings": ["Nothing tests how far the two crystals would react in time, or whether this interface could be grown. Other faces, endings or oxygen contents can give very different values."], "caution": "Some of these results are doubtful; see the notes after them.", "substrate": {"formula": "Bi2Te3", "space_group": "R-3m", "lattice_lengths_A": [4.393, 4.393, 31.582], "face": "(0001)", "cells_in_the_ending": 1, "outer_planes_before_relaxing": "Te, Bi at 1.7 Å", "on_the_relaxed_bare_face": "each element's outermost atom lies at a depth of 0.0 Å for Te and 1.7 Å for Bi", "hse06_gap_eV": 0.08, "r2scan_rvv10_gap_without_spin_orbit_coupling_eV": 0.72, "spin_orbit_coupling_included": true, "bare_ionisation_energy_eV": 5.29, "bare_electron_affinity_eV": 5.21}, "film": {"formula": "PbCl2", "space_group": "Pnma", "lattice_lengths_A": [7.567, 4.524, 9.055], "face": "(001)", "cells_in_the_ending": 1, "outer_planes_before_relaxing": "Cl, PbCl at 0.7 Å, PbCl at 2.2 Å, Cl at 2.9 Å", "on_the_relaxed_bare_face": "each element's outermost atom lies at a depth of 0.0 Å for Cl and 0.7 Å for Pb", "note": "The lattice lengths are the unstrained crystal's, and the bare levels the strained film's.", "hse06_gap_eV": 4.14, "r2scan_rvv10_gap_without_spin_orbit_coupling_eV": 4.26, "spin_orbit_coupling_included": true, "bare_ionisation_energy_eV": 7.25, "bare_electron_affinity_eV": 3.11}, "fit": "1 cell of PbCl₂(001) on 2 of Bi₂Te₃(0001), with [010] along [1-210], in 33.4 Å² and 54 atoms; the film is strained by +0.6% and −2.9% in the plane and +1.5% along its normal", "values": {"valence_offset_eV": -1.88, "conduction_offset_eV": 2.18, "work_of_separation_J_per_m2": 0.3, "shortest_distance_across_A": 3.59, "interface_dipole_eV": 0.08, "alignment": "straddling (type I), with the lower conduction edge in Bi₂Te₃ and the higher valence edge in Bi₂Te₃"}, "standard_errors": {}, "definitions": {"valence_offset_eV": "The film's valence edge less the substrate's.", "conduction_offset_eV": "The film's conduction edge less the substrate's.", "work_of_separation_J_per_m2": "The energy to part the interface into two relaxed slabs, with the film still strained.", "shortest_distance_across_A": "The shortest distance between an atom of the substrate and one of the film.", "interface_dipole_eV": "How far joining raises the film's levels against the substrate's, from where a common vacuum level puts them."}, "search": ["the learned potential PET-MAD, with D3's dispersion, relaxed 32 placings, and has a work of separation of 0.28 J/m² for this one", "Bi₂Te₃ ends, before relaxing and in one cell of its face, in Te, Bi at 1.7 Å", "PbCl₂ ends, before relaxing and in one cell of its face, in Cl, PbCl at 0.7 Å, PbCl at 2.2 Å, Cl at 2.9 Å"], "other_endings": [], "bonding": "shortest distance across 3.59 Å (Cl–Te, the film's atom first); contacts within 1.17 times their covalent radii and 0.7 Å of both atoms' shortest: none", "structure": {"cell_A": [[4.393, 0.0, 0.0], [0.0, 7.609, 0.0], [0.0, 0.0, 61.44]], "symbols": "Te Bi Te Bi Te Te Bi Te Bi Te Te Bi Te Bi Te Te Bi Te Bi Te Te Bi Te Bi Te Te Bi Te Bi Te Cl Pb Cl Cl Pb Cl Cl Pb Cl Cl Pb Cl Cl Pb Cl Cl Pb Cl Cl Pb Cl Cl Pb Cl", "substrate_atoms": 30, "positions_from_the_learned_potential_A": [[0.01, 0.0, 6.74], [2.2, 1.27, 8.45], [0.0, 2.54, 10.51], [0.0, 0.0, 12.55], [2.2, 1.27, 14.27], [0.0, 2.54, 17.28], [2.2, 3.8, 19.0], [2.2, 1.27, 21.04], [0.0, 2.54, 23.07], [2.2, 3.8, 24.79], [2.2, 1.27, 27.81], [4.39, 2.54, 29.52], [4.39, 0.01, 31.59], [2.19, 1.25, 33.63], [4.39, 2.54, 35.37], [2.2, 3.81, 6.74], [0.01, 5.08, 8.45], [2.2, 6.34, 10.51], [2.2, 3.8, 12.55], [4.39, 5.07, 14.27], [2.2, 6.34, 17.28], [4.39, 7.61, 19.0], [4.39, 5.07, 21.04], [2.2, 6.34, 23.07], [4.39, 7.61, 24.79], [0.0, 5.07, 27.81], [2.2, 6.34, 29.52], [2.2, 3.79, 31.54], [4.39, 5.07, 33.6], [2.2, 6.32, 35.28], [0.02, 3.49, 54.7], [2.21, 5.24, 53.95], [2.22, 0.79, 54.09], [0.02, 6.26, 52.46], [0.02, 1.63, 52.48], [2.22, 3.67, 51.72], [2.22, 7.38, 50.04], [0.03, 5.41, 49.49], [0.03, 2.34, 49.3], [2.22, 4.5, 47.88], [2.22, 1.43, 47.68], [0.02, 7.07, 47.12], [0.02, 3.26, 45.46], [2.22, 5.24, 44.9], [2.22, 0.69, 44.7], [0.02, 6.14, 43.28], [0.02, 1.6, 43.09], [2.22, 3.58, 42.53], [2.21, 7.48, 40.87], [0.01, 5.44, 40.19], [0.02, 2.45, 40.11], [2.21, 4.57, 38.56], [2.21, 1.51, 38.57], [0.01, 7.26, 38.0]], "relaxed_positions_A": [[0.01, 0.0, 6.74], [2.2, 1.27, 8.45], [0.0, 2.54, 10.51], [0.0, 0.0, 12.55], [2.2, 1.27, 14.27], [0.0, 2.54, 17.28], [2.2, 3.8, 19.0], [2.2, 1.27, 21.04], [0.0, 2.54, 23.07], [2.2, 3.8, 24.79], [2.2, 1.27, 27.81], [4.39, 2.54, 29.52], [4.39, 0.01, 31.6], [2.19, 1.25, 33.64], [4.39, 2.54, 35.38], [2.2, 3.81, 6.74], [0.01, 5.08, 8.45], [2.2, 6.34, 10.51], [2.2, 3.8, 12.55], [4.39, 5.07, 14.27], [2.2, 6.34, 17.28], [4.39, 7.61, 19.0], [4.39, 5.07, 21.04], [2.2, 6.34, 23.07], [4.39, 7.61, 24.79], [0.0, 5.07, 27.81], [2.2, 6.34, 29.52], [2.2, 3.79, 31.55], [4.39, 5.08, 33.6], [2.2, 6.31, 35.29], [0.02, 3.49, 54.66], [2.21, 5.24, 53.92], [2.22, 0.79, 54.05], [0.02, 6.26, 52.42], [0.02, 1.63, 52.44], [2.22, 3.67, 51.68], [2.22, 7.38, 50.0], [0.02, 5.41, 49.46], [0.02, 2.34, 49.26], [2.22, 4.5, 47.84], [2.22, 1.43, 47.65], [0.02, 7.07, 47.08], [0.01, 3.26, 45.43], [2.21, 5.24, 44.86], [2.21, 0.69, 44.67], [0.02, 6.14, 43.25], [0.02, 1.6, 43.05], [2.21, 3.58, 42.49], [2.21, 7.49, 40.86], [0.01, 5.43, 40.19], [0.01, 2.45, 40.1], [2.21, 4.57, 38.55], [2.21, 1.49, 38.57], [0.01, 7.26, 37.99]], "largest_force_eV_per_A": 0.018}, "notes_on_the_results": {"warnings": ["Spin–orbit coupling may close or invert Bi₂Te₃'s gap, so its edges may be out by a few tenths of an eV.", "The comparison with measurements had no search of the whole zone, and took every spin–orbit shift from r²SCAN, so it doesn't test how the edges of Bi₂Te₃ and PbCl₂ are found here."]}, "run_times": ["structure search with the learned potential PET-MAD and D3 (54 atoms): 183 s on 16 vCPUs (AMD EPYC).", "r²SCAN+rVV10 potentials and edges of a bulk crystal in our DFT code, 2 runs (5 to 12 atoms): 6 to 7 s each on 16 vCPUs (AMD EPYC).", "HSE06 band edges of a bulk crystal in our DFT code, 2 runs (5 to 12 atoms): 9 to 10 s each on 16 vCPUs (AMD EPYC).", "r²SCAN+rVV10 relaxation of a slab in our DFT code, 3 runs (24 to 54 atoms): 23 to 95 s each on 16 vCPUs (AMD EPYC).", "r²SCAN+rVV10 single point of a slab in our DFT code, 3 runs (24 to 54 atoms): 22 to 75 s each on 16 vCPUs (AMD EPYC, Intel Xeon).", "HSE06 band edges of Bi₂Te₃, at listed points and over the zone, in our DFT code (5 atoms): 14 s on 16 vCPUs (AMD EPYC).", "HSE06 band edges of Bi₂Te₃ over the zone, without and with spin–orbit coupling, each started from r²SCAN, in our DFT code (5 atoms): 174 s on 16 vCPUs (Intel Xeon).", "HSE06 band edges of PbCl₂, at listed points and over the zone, in our DFT code (12 atoms): 16 s on 16 vCPUs (AMD EPYC).", "HSE06 band edges of PbCl₂ over the zone, without and with spin–orbit coupling, each started from r²SCAN, in our DFT code (12 atoms): 79 s on 16 vCPUs (Intel Xeon)."]}